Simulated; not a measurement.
{"series": "Thermal ALD on CsCl-type RuSi(110) with SiH3CH3", "what_changes": "the metal's precursor", "about": "These values are gathered from the members' own records, and the series may have further members that aren't given here. A pair of members is compared in the methods that have both. The methods disagree on it if two put it in opposite orders, each by more than any stated margin, and it's otherwise too close to tell if one is within that margin. Signs are counted likewise. A percentage is null where the mean size is within the margin. Agreement between methods doesn't show that they're right.", "quantities": [{"quantity": "the lowest temperature at which the precursor by itself goes on depositing its metal, or a carbide, nitride, oxide or phosphide of it, in K", "methods_and_checks": ["Our own mean-field simulations of thermal ALD on one face of the film, every 25 °C from 50 to 650 °C, with rate constants from plane-wave DFT: rev-vdW-DF2's structures and vibrations, and each functional's single points. Doses are 10 Pa of the precursor for 2 s and 100 Pa of each co-reactant for 10 s. optB88-vdW is close kin to rev-vdW-DF2, and RPBE has no dispersion, which can give a molecule a false barrier to landing. The model has only the film's own surface and buries free carbon only where a quantity says so, so it can miss the decomposition that ends a real window. It assumes that by-products never return, so that an uphill cycle can run, that a dose of Si or B limits itself, and that just one layer of a compound film can react in a cycle, and mixes freely. It also assumes that H and a co-reactant's own species don't crowd the precursor's, though in DFT's layers they do. Many windows rest on that, so a note gives rev-vdW-DF2's value with shared crowding where it differs. Each cycle has its own list of steps, whose choice can change a carbon-bearing precursor's growth hundreds of times, and decide whether there is any. A full layer can jam, since a step's products need their whole size in it, which can give a false lack of growth. Growth can be very sensitive to those sizes: making one residue 7% smaller cut one cycle's a hundredfold, and giving fragments that differ only in H their own sizes, in place of one, moved some onsets by over 200 K, in several functionals alike. Growth counts as the film's where it's near its composition, the precursor doesn't go on depositing with its residues, and no one foreign solid stays favoured, with over one atom a nm² of its foreign elements on the face, through all the doses (in unlimited growth, the precursor's) of the last cycle, or of most of the last ones where they swing. One usually is after some dose, so a real film may be impure. Growth doesn't count as self-limited where a longer dose of the precursor, or of a co-reactant with Al or Zn, was found to raise the deposit steeply, to several layers. All four functionals put every checked deposition from a halide, a carbonyl or RuO4 too far uphill, by about half of its enthalpy's mean size, so a lack of growth, or etching, may be false even where they agree. This model missed our pass mark against published processes (70% of each outcome right, and temperatures within 50 K, better than guessing their median and 75% in order). So did an earlier version, whose cases guided its changes. It ran at its own doses, on flat faces, and is fitted to no case, but wasn't built blind to any. Growth counted, self-limited or not, at any temperature that the paper tried, unless one foreign solid stayed favoured. The figures are rev-vdW-DF2's. Its new cases are too few for a pass. Of 6 processes that grew the metal, it grew it in 3, but all of those are just old cases with one more dose. In 6 that grew an oxide or a nitride, it grew no metal, but nothing else either. For 7 precursors, its temperatures of decomposition were a mean 219 K from the published ones (42% of the absolute temperature; +162 K with its sign), or 120 K (23%; +40 K) if their carbon can become graphite, against 85 K for guessing their median. Many of the published ones are only upper bounds, and one is disputed. On the old cases, which are no test of the changes, it grew the metal in 19 of the 24 that did (RPBE in 4, and rev-vdW-DF2 in 2 if every adsorbate crowds every other), and wrongly in 3 of the 11 that didn't. It was off by 78 K (16%; +58 K) in 18 lowest reported temperatures of growth, against 47 K for guessing, and by 267 K (50%; +255 K) in 8 of decomposition, or 126 K (24%; +37 K) with graphite, against 86 K. Temperatures outside 50 to 650 °C count as those ends, and without graphite 9 of the 15 precursors didn't decompose below 650 °C. Most of the processes that grew the metal burn the ligands of Ru, Rh or Ir, and none confirms the model's growth from a chloride, or of a silicide or an aluminide. The model also missed our pass mark on published processes for Co, Cu, Ni, Pt, W and four nitrides, with no silicide or aluminide among them. They were listed beforehand, but the model was then changed after runs on closely related cycles, and a few weren't calculated. In rev-vdW-DF2 it grew the metal in 13 of 15 that did (7 if every adsorbate crowds every other, and 4 in RPBE), though two of those were only a Cu precursor's own decomposition. The count stayed at 13 until more of nitrogen's steps were added, which made it 14, but that came after these results had been seen, so the gain is no test. It grew the metal in just 2 of 12 more that had been set aside as poorer tests. It grew a conducting nitride in 2 of 10 that did, and only from 450 °C. Of 28 that gave an oxide, another nitride or nothing, it wrongly grew the conductor in 11 (4 with that crowding), and nothing in 14. With O₂ or O₃ as the only co-reactant, all 12 processes of Co, Cu, Ni and W really gave oxides, but it gave the metal in 7. It was off by a mean 122 K (23% of the absolute temperature; +89 K with its sign) in 11 lowest reported temperatures of growth, most of all on the nitrides, against 79 K for guessing their median. In 11 temperatures of decomposition, many only bounds and none on Cu or Ni, it was off by 264 K (51%; +264 K), or 135 K (26%; +84 K) with graphite, against 66 K. Those figures count as 650 °C the 2 that didn't grow below that, and the 7 that didn't decompose (1 with graphite)."], "members": [{"member": "Ru(C6H6)(chd)", "note": "No temperature can be given in rev-vdW-DF2, optB88-vdW and RPBE. Any metal from the precursor by itself grows at this compound face's rates, though it would soon cover the face, so such growth may be false. The precursor's carbon has no sink in the model's main runs, so any that stays shuts the face, and limits the growth by assumption. A lack of deposition by the precursor alone, or a window's upper end, is therefore no sign that it's stable. In the other limit, if its carbon can also become graphite with no barrier, which may be too easy, the precursor alone first goes on depositing at 425 °C in rev-vdW-DF2. Only bare C atoms and chains become graphite, so any other fragments can jam the face, and delay that by over 100 K."}, {"member": "Ru(CO)5", "note": "Any metal from the precursor by itself grows at this compound face's rates, though it would soon cover the face, so such growth may be false. The precursor's carbon has no sink in the model's main runs, so any that stays shuts the face, and limits the growth by assumption. A lack of deposition by the precursor alone, or a window's upper end, is therefore no sign that it's stable. In the other limit, if its carbon can also become graphite with no barrier, which may be too easy, the precursor alone first goes on depositing at 100 °C in rev-vdW-DF2. Only bare C atoms and chains become graphite, so any other fragments can jam the face, and delay that by over 100 K.", "rev-vdW-DF2": 373.0, "r²SCAN+rVV10": 398.0, "optB88-vdW": 373.0, "RPBE": 348.0}, {"member": "Ru(EtCp)2", "note": "No temperature can be given in rev-vdW-DF2, r²SCAN+rVV10 and RPBE. Any metal from the precursor by itself grows at this compound face's rates, though it would soon cover the face, so such growth may be false. The precursor's carbon has no sink in the model's main runs, so any that stays shuts the face, and limits the growth by assumption. A lack of deposition by the precursor alone, or a window's upper end, is therefore no sign that it's stable. In the other limit, if its carbon can also become graphite with no barrier, which may be too easy, the precursor alone first goes on depositing at 400 °C in rev-vdW-DF2. Only bare C atoms and chains become graphite, so any other fragments can jam the face, and delay that by over 100 K.", "optB88-vdW": 898.0}, {"member": "Ru(Me-amd)2(CO)2", "note": "No temperature can be given in RPBE. Any metal from the precursor by itself grows at this compound face's rates, though it would soon cover the face, so such growth may be false. The precursor's carbon has no sink in the model's main runs, so any that stays shuts the face, and limits the growth by assumption. A lack of deposition by the precursor alone, or a window's upper end, is therefore no sign that it's stable. In the other limit, if its carbon can also become graphite with no barrier, which may be too easy, the precursor alone first goes on depositing at 425 °C in rev-vdW-DF2. Only bare C atoms and chains become graphite, so any other fragments can jam the face, and delay that by over 100 K. Near or below the simulated amounts of N*, DFT's layers rebuild the face or react, so their saturation is unsure, and a real face may go on reacting.", "rev-vdW-DF2": 673.0, "r²SCAN+rVV10": 723.0}, {"member": "Ru(acac)2(CO)2", "note": "No temperature can be given in rev-vdW-DF2, r²SCAN+rVV10, optB88-vdW and RPBE. The precursor's carbon has no sink in the model's main runs, so any that stays shuts the face, and limits the growth by assumption. A lack of deposition by the precursor alone, or a window's upper end, is therefore no sign that it's stable. In the other limit, if its carbon can also become graphite with no barrier, which may be too easy, the precursor alone still stops up to 650 °C in rev-vdW-DF2. Other residues, or fragments that don't reach bare C, can still shut the face, so that is no sign of stability either. Near or below the simulated amounts of O*, DFT's layers rebuild the face or react, so their saturation is unsure, and a real face may go on reacting."}, {"member": "Ru(acac)3", "note": "No temperature can be given in rev-vdW-DF2, r²SCAN+rVV10, optB88-vdW and RPBE. The precursor's carbon has no sink in the model's main runs, so any that stays shuts the face, and limits the growth by assumption. A lack of deposition by the precursor alone, or a window's upper end, is therefore no sign that it's stable. In the other limit, if its carbon can also become graphite with no barrier, which may be too easy, the precursor alone still stops up to 650 °C in rev-vdW-DF2. Other residues, or fragments that don't reach bare C, can still shut the face, so that is no sign of stability either. Near or below the simulated amounts of O*, DFT's layers rebuild the face or react, so their saturation is unsure, and a real face may go on reacting."}, {"member": "Ru(chd)(CO)3", "note": "No temperature can be given in RPBE. Any metal from the precursor by itself grows at this compound face's rates, though it would soon cover the face, so such growth may be false. The precursor's carbon has no sink in the model's main runs, so any that stays shuts the face, and limits the growth by assumption. A lack of deposition by the precursor alone, or a window's upper end, is therefore no sign that it's stable. In the other limit, if its carbon can also become graphite with no barrier, which may be too easy, the precursor alone first goes on depositing at 400 °C in rev-vdW-DF2. Only bare C atoms and chains become graphite, so any other fragments can jam the face, and delay that by over 100 K.", "rev-vdW-DF2": 673.0, "optB88-vdW": 623.0}, {"member": "Ru(dmbd)(CO)3", "note": "No temperature can be given in optB88-vdW and RPBE. With shared crowding, 648 K. Any metal from the precursor by itself grows at this compound face's rates, though it would soon cover the face, so such growth may be false. The precursor's carbon has no sink in the model's main runs, so any that stays shuts the face, and limits the growth by assumption. A lack of deposition by the precursor alone, or a window's upper end, is therefore no sign that it's stable. In the other limit, if its carbon can also become graphite with no barrier, which may be too easy, the precursor alone first goes on depositing at 375 °C in rev-vdW-DF2. Only bare C atoms and chains become graphite, so any other fragments can jam the face, and delay that by over 100 K.", "rev-vdW-DF2": 723.0}, {"member": "Ru(tmm)(CO)3", "note": "No temperature can be given in rev-vdW-DF2, r²SCAN+rVV10, optB88-vdW and RPBE. The precursor's carbon has no sink in the model's main runs, so any that stays shuts the face, and limits the growth by assumption. A lack of deposition by the precursor alone, or a window's upper end, is therefore no sign that it's stable. Only bare C atoms and chains become graphite, so any other fragments can jam the face, and delay that by over 100 K."}, {"member": "Ru3(CO)12", "note": "Any metal from the precursor by itself grows at this compound face's rates, though it would soon cover the face, so such growth may be false. The precursor's carbon has no sink in the model's main runs, so any that stays shuts the face, and limits the growth by assumption. A lack of deposition by the precursor alone, or a window's upper end, is therefore no sign that it's stable. In the other limit, if its carbon can also become graphite with no barrier, which may be too easy, the precursor alone first goes on depositing at 100 °C in rev-vdW-DF2. Only bare C atoms and chains become graphite, so any other fragments can jam the face, and delay that by over 100 K.", "rev-vdW-DF2": 373.0, "r²SCAN+rVV10": 398.0, "optB88-vdW": 373.0, "RPBE": 348.0}, {"member": "RuCl4", "note": "Any metal from the precursor by itself grows at this compound face's rates, though it would soon cover the face, so such growth may be false. RuCl3 (which is assumed to be as volatile as RuI3) leaves as fast as its vapour pressure in the model allows at 400 to 600 °C in rev-vdW-DF2; 375 to 600 °C in r²SCAN+rVV10; 425 to 625 °C in optB88-vdW. That rate is an upper bound, and the pressure can be several powers of ten off, so any etching, onset or end of growth there is unsure. Each functional takes free RuCl4 at its own lowest spin, with 0 unpaired electrons in rev-vdW-DF2, but 4 in r²SCAN+rVV10. On the face they all began from rev-vdW-DF2's spin, so one that favours another may bind it too weakly, by up to several tenths of an eV.", "rev-vdW-DF2": 548.0, "r²SCAN+rVV10": 573.0, "optB88-vdW": 548.0, "RPBE": 673.0}, {"member": "RuCp2", "note": "No temperature can be given in rev-vdW-DF2, optB88-vdW and RPBE. With shared crowding, 723 K. Any metal from the precursor by itself grows at this compound face's rates, though it would soon cover the face, so such growth may be false. The precursor's carbon has no sink in the model's main runs, so any that stays shuts the face, and limits the growth by assumption. A lack of deposition by the precursor alone, or a window's upper end, is therefore no sign that it's stable. In the other limit, if its carbon can also become graphite with no barrier, which may be too easy, the precursor alone first goes on depositing at 350 °C in rev-vdW-DF2. Only bare C atoms and chains become graphite, so any other fragments can jam the face, and delay that by over 100 K.", "r²SCAN+rVV10": 748.0}, {"member": "RuF5", "note": "None up to 923 K in rev-vdW-DF2, r²SCAN+rVV10, optB88-vdW and RPBE. Near or below the simulated amounts of F*, DFT's layers rebuild the face or react, so their saturation is unsure, and a real face may go on reacting."}, {"member": "RuH2(PF3)4", "note": "None up to 923 K in RPBE. Any metal from the precursor by itself grows at this compound face's rates, though it would soon cover the face, so such growth may be false."}, {"member": "[RuCl2(CO)3]2", "note": "Any metal from the precursor by itself grows at this compound face's rates, though it would soon cover the face, so such growth may be false. The precursor's carbon has no sink in the model's main runs, so any that stays shuts the face, and limits the growth by assumption. A lack of deposition by the precursor alone, or a window's upper end, is therefore no sign that it's stable. In the other limit, if its carbon can also become graphite with no barrier, which may be too easy, the precursor alone first goes on depositing at 300 °C in rev-vdW-DF2. Only bare C atoms and chains become graphite, so any other fragments can jam the face, and delay that by over 100 K. RuCl3 (which is assumed to be as volatile as RuI3) leaves as fast as its vapour pressure in the model allows at 400 to 525 °C in rev-vdW-DF2; 350 to 550 °C in r²SCAN+rVV10; 425 to 550 °C in optB88-vdW. That rate is an upper bound, and the pressure can be several powers of ten off, so any etching, onset or end of growth there is unsure.", "rev-vdW-DF2": 573.0, "r²SCAN+rVV10": 573.0, "optB88-vdW": 573.0, "RPBE": 523.0}]}, {"quantity": "the lowest temperature at which one dose of the precursor by itself leaves a C atom a nm² in broken ligands, in K", "methods_and_checks": ["Our own mean-field simulations of thermal ALD on one face of the film, every 25 °C from 50 to 650 °C, with rate constants from plane-wave DFT: rev-vdW-DF2's structures and vibrations, and each functional's single points. Doses are 10 Pa of the precursor for 2 s and 100 Pa of each co-reactant for 10 s. optB88-vdW is close kin to rev-vdW-DF2, and RPBE has no dispersion, which can give a molecule a false barrier to landing. The model has only the film's own surface and buries free carbon only where a quantity says so, so it can miss the decomposition that ends a real window. It assumes that by-products never return, so that an uphill cycle can run, that a dose of Si or B limits itself, and that just one layer of a compound film can react in a cycle, and mixes freely. It also assumes that H and a co-reactant's own species don't crowd the precursor's, though in DFT's layers they do. Many windows rest on that, so a note gives rev-vdW-DF2's value with shared crowding where it differs. Each cycle has its own list of steps, whose choice can change a carbon-bearing precursor's growth hundreds of times, and decide whether there is any. A full layer can jam, since a step's products need their whole size in it, which can give a false lack of growth. Growth can be very sensitive to those sizes: making one residue 7% smaller cut one cycle's a hundredfold, and giving fragments that differ only in H their own sizes, in place of one, moved some onsets by over 200 K, in several functionals alike. Growth counts as the film's where it's near its composition, the precursor doesn't go on depositing with its residues, and no one foreign solid stays favoured, with over one atom a nm² of its foreign elements on the face, through all the doses (in unlimited growth, the precursor's) of the last cycle, or of most of the last ones where they swing. One usually is after some dose, so a real film may be impure. Growth doesn't count as self-limited where a longer dose of the precursor, or of a co-reactant with Al or Zn, was found to raise the deposit steeply, to several layers. All four functionals put every checked deposition from a halide, a carbonyl or RuO4 too far uphill, by about half of its enthalpy's mean size, so a lack of growth, or etching, may be false even where they agree. This model missed our pass mark against published processes (70% of each outcome right, and temperatures within 50 K, better than guessing their median and 75% in order). So did an earlier version, whose cases guided its changes. It ran at its own doses, on flat faces, and is fitted to no case, but wasn't built blind to any. Growth counted, self-limited or not, at any temperature that the paper tried, unless one foreign solid stayed favoured. The figures are rev-vdW-DF2's. Its new cases are too few for a pass. Of 6 processes that grew the metal, it grew it in 3, but all of those are just old cases with one more dose. In 6 that grew an oxide or a nitride, it grew no metal, but nothing else either. For 7 precursors, its temperatures of decomposition were a mean 219 K from the published ones (42% of the absolute temperature; +162 K with its sign), or 120 K (23%; +40 K) if their carbon can become graphite, against 85 K for guessing their median. Many of the published ones are only upper bounds, and one is disputed. On the old cases, which are no test of the changes, it grew the metal in 19 of the 24 that did (RPBE in 4, and rev-vdW-DF2 in 2 if every adsorbate crowds every other), and wrongly in 3 of the 11 that didn't. It was off by 78 K (16%; +58 K) in 18 lowest reported temperatures of growth, against 47 K for guessing, and by 267 K (50%; +255 K) in 8 of decomposition, or 126 K (24%; +37 K) with graphite, against 86 K. Temperatures outside 50 to 650 °C count as those ends, and without graphite 9 of the 15 precursors didn't decompose below 650 °C. Most of the processes that grew the metal burn the ligands of Ru, Rh or Ir, and none confirms the model's growth from a chloride, or of a silicide or an aluminide. The model also missed our pass mark on published processes for Co, Cu, Ni, Pt, W and four nitrides, with no silicide or aluminide among them. They were listed beforehand, but the model was then changed after runs on closely related cycles, and a few weren't calculated. In rev-vdW-DF2 it grew the metal in 13 of 15 that did (7 if every adsorbate crowds every other, and 4 in RPBE), though two of those were only a Cu precursor's own decomposition. The count stayed at 13 until more of nitrogen's steps were added, which made it 14, but that came after these results had been seen, so the gain is no test. It grew the metal in just 2 of 12 more that had been set aside as poorer tests. It grew a conducting nitride in 2 of 10 that did, and only from 450 °C. Of 28 that gave an oxide, another nitride or nothing, it wrongly grew the conductor in 11 (4 with that crowding), and nothing in 14. With O₂ or O₃ as the only co-reactant, all 12 processes of Co, Cu, Ni and W really gave oxides, but it gave the metal in 7. It was off by a mean 122 K (23% of the absolute temperature; +89 K with its sign) in 11 lowest reported temperatures of growth, most of all on the nitrides, against 79 K for guessing their median. In 11 temperatures of decomposition, many only bounds and none on Cu or Ni, it was off by 264 K (51%; +264 K), or 135 K (26%; +84 K) with graphite, against 66 K. Those figures count as 650 °C the 2 that didn't grow below that, and the 7 that didn't decompose (1 with graphite)."], "members": [{"member": "Ru(C6H6)(chd)", "note": "None up to 923 K in RPBE. Perhaps lower in rev-vdW-DF2, r²SCAN+rVV10 and optB88-vdW. Any metal from the precursor by itself grows at this compound face's rates, though it would soon cover the face, so such growth may be false. The precursor's carbon has no sink in the model's main runs, so any that stays shuts the face, and limits the growth by assumption. A lack of deposition by the precursor alone, or a window's upper end, is therefore no sign that it's stable. In the other limit, if its carbon can also become graphite with no barrier, which may be too easy, the precursor alone first goes on depositing at 425 °C in rev-vdW-DF2. Only bare C atoms and chains become graphite, so any other fragments can jam the face, and delay that by over 100 K.", "rev-vdW-DF2": 323.0, "r²SCAN+rVV10": 323.0, "optB88-vdW": 323.0}, {"member": "Ru(CO)5", "note": "None up to 923 K in rev-vdW-DF2, r²SCAN+rVV10, optB88-vdW and RPBE. Any metal from the precursor by itself grows at this compound face's rates, though it would soon cover the face, so such growth may be false. The precursor's carbon has no sink in the model's main runs, so any that stays shuts the face, and limits the growth by assumption. A lack of deposition by the precursor alone, or a window's upper end, is therefore no sign that it's stable. In the other limit, if its carbon can also become graphite with no barrier, which may be too easy, the precursor alone first goes on depositing at 100 °C in rev-vdW-DF2. Only bare C atoms and chains become graphite, so any other fragments can jam the face, and delay that by over 100 K."}, {"member": "Ru(EtCp)2", "note": "None up to 923 K in RPBE. Perhaps lower in rev-vdW-DF2, r²SCAN+rVV10 and optB88-vdW. Any metal from the precursor by itself grows at this compound face's rates, though it would soon cover the face, so such growth may be false. The precursor's carbon has no sink in the model's main runs, so any that stays shuts the face, and limits the growth by assumption. A lack of deposition by the precursor alone, or a window's upper end, is therefore no sign that it's stable. In the other limit, if its carbon can also become graphite with no barrier, which may be too easy, the precursor alone first goes on depositing at 400 °C in rev-vdW-DF2. Only bare C atoms and chains become graphite, so any other fragments can jam the face, and delay that by over 100 K.", "rev-vdW-DF2": 323.0, "r²SCAN+rVV10": 323.0, "optB88-vdW": 323.0}, {"member": "Ru(Me-amd)2(CO)2", "note": "None up to 923 K in RPBE. Perhaps lower in rev-vdW-DF2. With shared crowding, 373 K. Any metal from the precursor by itself grows at this compound face's rates, though it would soon cover the face, so such growth may be false. The precursor's carbon has no sink in the model's main runs, so any that stays shuts the face, and limits the growth by assumption. A lack of deposition by the precursor alone, or a window's upper end, is therefore no sign that it's stable. In the other limit, if its carbon can also become graphite with no barrier, which may be too easy, the precursor alone first goes on depositing at 425 °C in rev-vdW-DF2. Only bare C atoms and chains become graphite, so any other fragments can jam the face, and delay that by over 100 K. Near or below the simulated amounts of N*, DFT's layers rebuild the face or react, so their saturation is unsure, and a real face may go on reacting.", "rev-vdW-DF2": 323.0, "r²SCAN+rVV10": 348.0, "optB88-vdW": 348.0}, {"member": "Ru(acac)2(CO)2", "note": "None up to 923 K in RPBE. Perhaps lower in rev-vdW-DF2, r²SCAN+rVV10 and optB88-vdW. The precursor's carbon has no sink in the model's main runs, so any that stays shuts the face, and limits the growth by assumption. A lack of deposition by the precursor alone, or a window's upper end, is therefore no sign that it's stable. In the other limit, if its carbon can also become graphite with no barrier, which may be too easy, the precursor alone still stops up to 650 °C in rev-vdW-DF2. Other residues, or fragments that don't reach bare C, can still shut the face, so that is no sign of stability either. Near or below the simulated amounts of O*, DFT's layers rebuild the face or react, so their saturation is unsure, and a real face may go on reacting.", "rev-vdW-DF2": 323.0, "r²SCAN+rVV10": 323.0, "optB88-vdW": 323.0}, {"member": "Ru(acac)3", "note": "None up to 923 K in RPBE. Perhaps lower in rev-vdW-DF2, r²SCAN+rVV10 and optB88-vdW. The precursor's carbon has no sink in the model's main runs, so any that stays shuts the face, and limits the growth by assumption. A lack of deposition by the precursor alone, or a window's upper end, is therefore no sign that it's stable. In the other limit, if its carbon can also become graphite with no barrier, which may be too easy, the precursor alone still stops up to 650 °C in rev-vdW-DF2. Other residues, or fragments that don't reach bare C, can still shut the face, so that is no sign of stability either. Near or below the simulated amounts of O*, DFT's layers rebuild the face or react, so their saturation is unsure, and a real face may go on reacting.", "rev-vdW-DF2": 323.0, "r²SCAN+rVV10": 323.0, "optB88-vdW": 323.0}, {"member": "Ru(chd)(CO)3", "note": "None up to 923 K in RPBE. With shared crowding, 373 K. Any metal from the precursor by itself grows at this compound face's rates, though it would soon cover the face, so such growth may be false. The precursor's carbon has no sink in the model's main runs, so any that stays shuts the face, and limits the growth by assumption. A lack of deposition by the precursor alone, or a window's upper end, is therefore no sign that it's stable. In the other limit, if its carbon can also become graphite with no barrier, which may be too easy, the precursor alone first goes on depositing at 400 °C in rev-vdW-DF2. Only bare C atoms and chains become graphite, so any other fragments can jam the face, and delay that by over 100 K.", "rev-vdW-DF2": 348.0, "r²SCAN+rVV10": 373.0, "optB88-vdW": 348.0}, {"member": "Ru(dmbd)(CO)3", "note": "None up to 923 K in RPBE. Any metal from the precursor by itself grows at this compound face's rates, though it would soon cover the face, so such growth may be false. The precursor's carbon has no sink in the model's main runs, so any that stays shuts the face, and limits the growth by assumption. A lack of deposition by the precursor alone, or a window's upper end, is therefore no sign that it's stable. In the other limit, if its carbon can also become graphite with no barrier, which may be too easy, the precursor alone first goes on depositing at 375 °C in rev-vdW-DF2. Only bare C atoms and chains become graphite, so any other fragments can jam the face, and delay that by over 100 K."}, {"member": "Ru(tmm)(CO)3", "note": "None up to 923 K in RPBE. The precursor's carbon has no sink in the model's main runs, so any that stays shuts the face, and limits the growth by assumption. A lack of deposition by the precursor alone, or a window's upper end, is therefore no sign that it's stable. Only bare C atoms and chains become graphite, so any other fragments can jam the face, and delay that by over 100 K."}, {"member": "Ru3(CO)12", "note": "None up to 923 K in rev-vdW-DF2, r²SCAN+rVV10, optB88-vdW and RPBE. Any metal from the precursor by itself grows at this compound face's rates, though it would soon cover the face, so such growth may be false. The precursor's carbon has no sink in the model's main runs, so any that stays shuts the face, and limits the growth by assumption. A lack of deposition by the precursor alone, or a window's upper end, is therefore no sign that it's stable. In the other limit, if its carbon can also become graphite with no barrier, which may be too easy, the precursor alone first goes on depositing at 100 °C in rev-vdW-DF2. Only bare C atoms and chains become graphite, so any other fragments can jam the face, and delay that by over 100 K."}, {"member": "RuCp2", "note": "None up to 923 K in RPBE. Perhaps lower in rev-vdW-DF2, r²SCAN+rVV10 and optB88-vdW. Any metal from the precursor by itself grows at this compound face's rates, though it would soon cover the face, so such growth may be false. The precursor's carbon has no sink in the model's main runs, so any that stays shuts the face, and limits the growth by assumption. A lack of deposition by the precursor alone, or a window's upper end, is therefore no sign that it's stable. In the other limit, if its carbon can also become graphite with no barrier, which may be too easy, the precursor alone first goes on depositing at 350 °C in rev-vdW-DF2. Only bare C atoms and chains become graphite, so any other fragments can jam the face, and delay that by over 100 K.", "rev-vdW-DF2": 323.0, "r²SCAN+rVV10": 323.0, "optB88-vdW": 323.0}, {"member": "[RuCl2(CO)3]2", "note": "None up to 923 K in rev-vdW-DF2, r²SCAN+rVV10, optB88-vdW and RPBE. Any metal from the precursor by itself grows at this compound face's rates, though it would soon cover the face, so such growth may be false. The precursor's carbon has no sink in the model's main runs, so any that stays shuts the face, and limits the growth by assumption. A lack of deposition by the precursor alone, or a window's upper end, is therefore no sign that it's stable. In the other limit, if its carbon can also become graphite with no barrier, which may be too easy, the precursor alone first goes on depositing at 300 °C in rev-vdW-DF2. Only bare C atoms and chains become graphite, so any other fragments can jam the face, and delay that by over 100 K. RuCl3 (which is assumed to be as volatile as RuI3) leaves as fast as its vapour pressure in the model allows at 400 to 525 °C in rev-vdW-DF2; 350 to 550 °C in r²SCAN+rVV10; 425 to 550 °C in optB88-vdW. That rate is an upper bound, and the pressure can be several powers of ten off, so any etching, onset or end of growth there is unsure."}]}, {"quantity": "the lowest temperature at which the precursor by itself goes on depositing if its carbon can also become graphite with no barrier, in K", "methods_and_checks": ["Our own mean-field simulations of thermal ALD on one face of the film, every 25 °C from 50 to 650 °C, with rate constants from plane-wave DFT: rev-vdW-DF2's structures and vibrations, and each functional's single points. Doses are 10 Pa of the precursor for 2 s and 100 Pa of each co-reactant for 10 s. optB88-vdW is close kin to rev-vdW-DF2, and RPBE has no dispersion, which can give a molecule a false barrier to landing. The model has only the film's own surface and buries free carbon only where a quantity says so, so it can miss the decomposition that ends a real window. It assumes that by-products never return, so that an uphill cycle can run, that a dose of Si or B limits itself, and that just one layer of a compound film can react in a cycle, and mixes freely. It also assumes that H and a co-reactant's own species don't crowd the precursor's, though in DFT's layers they do. Many windows rest on that, so a note gives rev-vdW-DF2's value with shared crowding where it differs. Each cycle has its own list of steps, whose choice can change a carbon-bearing precursor's growth hundreds of times, and decide whether there is any. A full layer can jam, since a step's products need their whole size in it, which can give a false lack of growth. Growth can be very sensitive to those sizes: making one residue 7% smaller cut one cycle's a hundredfold, and giving fragments that differ only in H their own sizes, in place of one, moved some onsets by over 200 K, in several functionals alike. Growth counts as the film's where it's near its composition, the precursor doesn't go on depositing with its residues, and no one foreign solid stays favoured, with over one atom a nm² of its foreign elements on the face, through all the doses (in unlimited growth, the precursor's) of the last cycle, or of most of the last ones where they swing. One usually is after some dose, so a real film may be impure. Growth doesn't count as self-limited where a longer dose of the precursor, or of a co-reactant with Al or Zn, was found to raise the deposit steeply, to several layers. All four functionals put every checked deposition from a halide, a carbonyl or RuO4 too far uphill, by about half of its enthalpy's mean size, so a lack of growth, or etching, may be false even where they agree. This model missed our pass mark against published processes (70% of each outcome right, and temperatures within 50 K, better than guessing their median and 75% in order). So did an earlier version, whose cases guided its changes. It ran at its own doses, on flat faces, and is fitted to no case, but wasn't built blind to any. Growth counted, self-limited or not, at any temperature that the paper tried, unless one foreign solid stayed favoured. The figures are rev-vdW-DF2's. Its new cases are too few for a pass. Of 6 processes that grew the metal, it grew it in 3, but all of those are just old cases with one more dose. In 6 that grew an oxide or a nitride, it grew no metal, but nothing else either. For 7 precursors, its temperatures of decomposition were a mean 219 K from the published ones (42% of the absolute temperature; +162 K with its sign), or 120 K (23%; +40 K) if their carbon can become graphite, against 85 K for guessing their median. Many of the published ones are only upper bounds, and one is disputed. On the old cases, which are no test of the changes, it grew the metal in 19 of the 24 that did (RPBE in 4, and rev-vdW-DF2 in 2 if every adsorbate crowds every other), and wrongly in 3 of the 11 that didn't. It was off by 78 K (16%; +58 K) in 18 lowest reported temperatures of growth, against 47 K for guessing, and by 267 K (50%; +255 K) in 8 of decomposition, or 126 K (24%; +37 K) with graphite, against 86 K. Temperatures outside 50 to 650 °C count as those ends, and without graphite 9 of the 15 precursors didn't decompose below 650 °C. Most of the processes that grew the metal burn the ligands of Ru, Rh or Ir, and none confirms the model's growth from a chloride, or of a silicide or an aluminide. The model also missed our pass mark on published processes for Co, Cu, Ni, Pt, W and four nitrides, with no silicide or aluminide among them. They were listed beforehand, but the model was then changed after runs on closely related cycles, and a few weren't calculated. In rev-vdW-DF2 it grew the metal in 13 of 15 that did (7 if every adsorbate crowds every other, and 4 in RPBE), though two of those were only a Cu precursor's own decomposition. The count stayed at 13 until more of nitrogen's steps were added, which made it 14, but that came after these results had been seen, so the gain is no test. It grew the metal in just 2 of 12 more that had been set aside as poorer tests. It grew a conducting nitride in 2 of 10 that did, and only from 450 °C. Of 28 that gave an oxide, another nitride or nothing, it wrongly grew the conductor in 11 (4 with that crowding), and nothing in 14. With O₂ or O₃ as the only co-reactant, all 12 processes of Co, Cu, Ni and W really gave oxides, but it gave the metal in 7. It was off by a mean 122 K (23% of the absolute temperature; +89 K with its sign) in 11 lowest reported temperatures of growth, most of all on the nitrides, against 79 K for guessing their median. In 11 temperatures of decomposition, many only bounds and none on Cu or Ni, it was off by 264 K (51%; +264 K), or 135 K (26%; +84 K) with graphite, against 66 K. Those figures count as 650 °C the 2 that didn't grow below that, and the 7 that didn't decompose (1 with graphite)."], "members": [{"member": "Ru(C6H6)(chd)", "note": "No temperature can be given in RPBE. Any metal from the precursor by itself grows at this compound face's rates, though it would soon cover the face, so such growth may be false. The precursor's carbon has no sink in the model's main runs, so any that stays shuts the face, and limits the growth by assumption. A lack of deposition by the precursor alone, or a window's upper end, is therefore no sign that it's stable. In the other limit, if its carbon can also become graphite with no barrier, which may be too easy, the precursor alone first goes on depositing at 425 °C in rev-vdW-DF2. Only bare C atoms and chains become graphite, so any other fragments can jam the face, and delay that by over 100 K.", "r²SCAN+rVV10": 723.0, "optB88-vdW": 723.0}, {"member": "Ru(CO)5", "note": "Any metal from the precursor by itself grows at this compound face's rates, though it would soon cover the face, so such growth may be false. The precursor's carbon has no sink in the model's main runs, so any that stays shuts the face, and limits the growth by assumption. A lack of deposition by the precursor alone, or a window's upper end, is therefore no sign that it's stable. In the other limit, if its carbon can also become graphite with no barrier, which may be too easy, the precursor alone first goes on depositing at 100 °C in rev-vdW-DF2. Only bare C atoms and chains become graphite, so any other fragments can jam the face, and delay that by over 100 K.", "rev-vdW-DF2": 373.0, "r²SCAN+rVV10": 398.0, "optB88-vdW": 373.0, "RPBE": 348.0}, {"member": "Ru(EtCp)2", "note": "No temperature can be given in RPBE. Any metal from the precursor by itself grows at this compound face's rates, though it would soon cover the face, so such growth may be false. The precursor's carbon has no sink in the model's main runs, so any that stays shuts the face, and limits the growth by assumption. A lack of deposition by the precursor alone, or a window's upper end, is therefore no sign that it's stable. In the other limit, if its carbon can also become graphite with no barrier, which may be too easy, the precursor alone first goes on depositing at 400 °C in rev-vdW-DF2. Only bare C atoms and chains become graphite, so any other fragments can jam the face, and delay that by over 100 K.", "rev-vdW-DF2": 673.0, "optB88-vdW": 648.0}, {"member": "Ru(Me-amd)2(CO)2", "note": "No temperature can be given in RPBE. Any metal from the precursor by itself grows at this compound face's rates, though it would soon cover the face, so such growth may be false. The precursor's carbon has no sink in the model's main runs, so any that stays shuts the face, and limits the growth by assumption. A lack of deposition by the precursor alone, or a window's upper end, is therefore no sign that it's stable. In the other limit, if its carbon can also become graphite with no barrier, which may be too easy, the precursor alone first goes on depositing at 425 °C in rev-vdW-DF2. Only bare C atoms and chains become graphite, so any other fragments can jam the face, and delay that by over 100 K. Near or below the simulated amounts of N*, DFT's layers rebuild the face or react, so their saturation is unsure, and a real face may go on reacting.", "r²SCAN+rVV10": 748.0}, {"member": "Ru(acac)2(CO)2", "note": "No temperature can be given in rev-vdW-DF2, r²SCAN+rVV10, optB88-vdW and RPBE. The precursor's carbon has no sink in the model's main runs, so any that stays shuts the face, and limits the growth by assumption. A lack of deposition by the precursor alone, or a window's upper end, is therefore no sign that it's stable. In the other limit, if its carbon can also become graphite with no barrier, which may be too easy, the precursor alone still stops up to 650 °C in rev-vdW-DF2. Other residues, or fragments that don't reach bare C, can still shut the face, so that is no sign of stability either. Near or below the simulated amounts of O*, DFT's layers rebuild the face or react, so their saturation is unsure, and a real face may go on reacting."}, {"member": "Ru(acac)3", "note": "No temperature can be given in rev-vdW-DF2, r²SCAN+rVV10, optB88-vdW and RPBE. The precursor's carbon has no sink in the model's main runs, so any that stays shuts the face, and limits the growth by assumption. A lack of deposition by the precursor alone, or a window's upper end, is therefore no sign that it's stable. In the other limit, if its carbon can also become graphite with no barrier, which may be too easy, the precursor alone still stops up to 650 °C in rev-vdW-DF2. Other residues, or fragments that don't reach bare C, can still shut the face, so that is no sign of stability either. Near or below the simulated amounts of O*, DFT's layers rebuild the face or react, so their saturation is unsure, and a real face may go on reacting."}, {"member": "Ru(chd)(CO)3", "note": "No temperature can be given in RPBE. Any metal from the precursor by itself grows at this compound face's rates, though it would soon cover the face, so such growth may be false. The precursor's carbon has no sink in the model's main runs, so any that stays shuts the face, and limits the growth by assumption. A lack of deposition by the precursor alone, or a window's upper end, is therefore no sign that it's stable. In the other limit, if its carbon can also become graphite with no barrier, which may be too easy, the precursor alone first goes on depositing at 400 °C in rev-vdW-DF2. Only bare C atoms and chains become graphite, so any other fragments can jam the face, and delay that by over 100 K.", "rev-vdW-DF2": 673.0, "optB88-vdW": 623.0}, {"member": "Ru(dmbd)(CO)3", "note": "No temperature can be given in RPBE. Any metal from the precursor by itself grows at this compound face's rates, though it would soon cover the face, so such growth may be false. The precursor's carbon has no sink in the model's main runs, so any that stays shuts the face, and limits the growth by assumption. A lack of deposition by the precursor alone, or a window's upper end, is therefore no sign that it's stable. In the other limit, if its carbon can also become graphite with no barrier, which may be too easy, the precursor alone first goes on depositing at 375 °C in rev-vdW-DF2. Only bare C atoms and chains become graphite, so any other fragments can jam the face, and delay that by over 100 K.", "rev-vdW-DF2": 648.0, "r²SCAN+rVV10": 648.0, "optB88-vdW": 648.0}, {"member": "Ru(tmm)(CO)3", "note": "No temperature can be given in RPBE. The precursor's carbon has no sink in the model's main runs, so any that stays shuts the face, and limits the growth by assumption. A lack of deposition by the precursor alone, or a window's upper end, is therefore no sign that it's stable. Only bare C atoms and chains become graphite, so any other fragments can jam the face, and delay that by over 100 K."}, {"member": "Ru3(CO)12", "note": "Any metal from the precursor by itself grows at this compound face's rates, though it would soon cover the face, so such growth may be false. The precursor's carbon has no sink in the model's main runs, so any that stays shuts the face, and limits the growth by assumption. A lack of deposition by the precursor alone, or a window's upper end, is therefore no sign that it's stable. In the other limit, if its carbon can also become graphite with no barrier, which may be too easy, the precursor alone first goes on depositing at 100 °C in rev-vdW-DF2. Only bare C atoms and chains become graphite, so any other fragments can jam the face, and delay that by over 100 K.", "rev-vdW-DF2": 373.0, "r²SCAN+rVV10": 398.0, "optB88-vdW": 373.0, "RPBE": 348.0}, {"member": "RuCp2", "note": "No temperature can be given in RPBE. Any metal from the precursor by itself grows at this compound face's rates, though it would soon cover the face, so such growth may be false. The precursor's carbon has no sink in the model's main runs, so any that stays shuts the face, and limits the growth by assumption. A lack of deposition by the precursor alone, or a window's upper end, is therefore no sign that it's stable. In the other limit, if its carbon can also become graphite with no barrier, which may be too easy, the precursor alone first goes on depositing at 350 °C in rev-vdW-DF2. Only bare C atoms and chains become graphite, so any other fragments can jam the face, and delay that by over 100 K.", "rev-vdW-DF2": 623.0, "r²SCAN+rVV10": 648.0, "optB88-vdW": 623.0}, {"member": "[RuCl2(CO)3]2", "note": "Any metal from the precursor by itself grows at this compound face's rates, though it would soon cover the face, so such growth may be false. The precursor's carbon has no sink in the model's main runs, so any that stays shuts the face, and limits the growth by assumption. A lack of deposition by the precursor alone, or a window's upper end, is therefore no sign that it's stable. In the other limit, if its carbon can also become graphite with no barrier, which may be too easy, the precursor alone first goes on depositing at 300 °C in rev-vdW-DF2. Only bare C atoms and chains become graphite, so any other fragments can jam the face, and delay that by over 100 K. RuCl3 (which is assumed to be as volatile as RuI3) leaves as fast as its vapour pressure in the model allows at 400 to 525 °C in rev-vdW-DF2; 350 to 550 °C in r²SCAN+rVV10; 425 to 550 °C in optB88-vdW. That rate is an upper bound, and the pressure can be several powers of ten off, so any etching, onset or end of growth there is unsure.", "rev-vdW-DF2": 573.0, "r²SCAN+rVV10": 573.0, "optB88-vdW": 573.0, "RPBE": 523.0}]}, {"quantity": "the width of the film's window of self-limited growth up to 400 °C, in K (25 for each temperature in it)", "methods_and_checks": ["Our own mean-field simulations of thermal ALD on one face of the film, every 25 °C from 50 to 650 °C, with rate constants from plane-wave DFT: rev-vdW-DF2's structures and vibrations, and each functional's single points. Doses are 10 Pa of the precursor for 2 s and 100 Pa of each co-reactant for 10 s. optB88-vdW is close kin to rev-vdW-DF2, and RPBE has no dispersion, which can give a molecule a false barrier to landing. The model has only the film's own surface and buries free carbon only where a quantity says so, so it can miss the decomposition that ends a real window. It assumes that by-products never return, so that an uphill cycle can run, that a dose of Si or B limits itself, and that just one layer of a compound film can react in a cycle, and mixes freely. It also assumes that H and a co-reactant's own species don't crowd the precursor's, though in DFT's layers they do. Many windows rest on that, so a note gives rev-vdW-DF2's value with shared crowding where it differs. Each cycle has its own list of steps, whose choice can change a carbon-bearing precursor's growth hundreds of times, and decide whether there is any. A full layer can jam, since a step's products need their whole size in it, which can give a false lack of growth. Growth can be very sensitive to those sizes: making one residue 7% smaller cut one cycle's a hundredfold, and giving fragments that differ only in H their own sizes, in place of one, moved some onsets by over 200 K, in several functionals alike. Growth counts as the film's where it's near its composition, the precursor doesn't go on depositing with its residues, and no one foreign solid stays favoured, with over one atom a nm² of its foreign elements on the face, through all the doses (in unlimited growth, the precursor's) of the last cycle, or of most of the last ones where they swing. One usually is after some dose, so a real film may be impure. Growth doesn't count as self-limited where a longer dose of the precursor, or of a co-reactant with Al or Zn, was found to raise the deposit steeply, to several layers. All four functionals put every checked deposition from a halide, a carbonyl or RuO4 too far uphill, by about half of its enthalpy's mean size, so a lack of growth, or etching, may be false even where they agree. This model missed our pass mark against published processes (70% of each outcome right, and temperatures within 50 K, better than guessing their median and 75% in order). So did an earlier version, whose cases guided its changes. It ran at its own doses, on flat faces, and is fitted to no case, but wasn't built blind to any. Growth counted, self-limited or not, at any temperature that the paper tried, unless one foreign solid stayed favoured. The figures are rev-vdW-DF2's. Its new cases are too few for a pass. Of 6 processes that grew the metal, it grew it in 3, but all of those are just old cases with one more dose. In 6 that grew an oxide or a nitride, it grew no metal, but nothing else either. For 7 precursors, its temperatures of decomposition were a mean 219 K from the published ones (42% of the absolute temperature; +162 K with its sign), or 120 K (23%; +40 K) if their carbon can become graphite, against 85 K for guessing their median. Many of the published ones are only upper bounds, and one is disputed. On the old cases, which are no test of the changes, it grew the metal in 19 of the 24 that did (RPBE in 4, and rev-vdW-DF2 in 2 if every adsorbate crowds every other), and wrongly in 3 of the 11 that didn't. It was off by 78 K (16%; +58 K) in 18 lowest reported temperatures of growth, against 47 K for guessing, and by 267 K (50%; +255 K) in 8 of decomposition, or 126 K (24%; +37 K) with graphite, against 86 K. Temperatures outside 50 to 650 °C count as those ends, and without graphite 9 of the 15 precursors didn't decompose below 650 °C. Most of the processes that grew the metal burn the ligands of Ru, Rh or Ir, and none confirms the model's growth from a chloride, or of a silicide or an aluminide. The model also missed our pass mark on published processes for Co, Cu, Ni, Pt, W and four nitrides, with no silicide or aluminide among them. They were listed beforehand, but the model was then changed after runs on closely related cycles, and a few weren't calculated. In rev-vdW-DF2 it grew the metal in 13 of 15 that did (7 if every adsorbate crowds every other, and 4 in RPBE), though two of those were only a Cu precursor's own decomposition. The count stayed at 13 until more of nitrogen's steps were added, which made it 14, but that came after these results had been seen, so the gain is no test. It grew the metal in just 2 of 12 more that had been set aside as poorer tests. It grew a conducting nitride in 2 of 10 that did, and only from 450 °C. Of 28 that gave an oxide, another nitride or nothing, it wrongly grew the conductor in 11 (4 with that crowding), and nothing in 14. With O₂ or O₃ as the only co-reactant, all 12 processes of Co, Cu, Ni and W really gave oxides, but it gave the metal in 7. It was off by a mean 122 K (23% of the absolute temperature; +89 K with its sign) in 11 lowest reported temperatures of growth, most of all on the nitrides, against 79 K for guessing their median. In 11 temperatures of decomposition, many only bounds and none on Cu or Ni, it was off by 264 K (51%; +264 K), or 135 K (26%; +84 K) with graphite, against 66 K. Those figures count as 650 °C the 2 that didn't grow below that, and the 7 that didn't decompose (1 with graphite)."], "members": [{"member": "Ru(C6H6)(chd)", "note": "Any metal from the precursor by itself grows at this compound face's rates, though it would soon cover the face, so such growth may be false. The precursor's carbon has no sink in the model's main runs, so any that stays shuts the face, and limits the growth by assumption. A lack of deposition by the precursor alone, or a window's upper end, is therefore no sign that it's stable. In the other limit, if its carbon can also become graphite with no barrier, which may be too easy, the precursor alone first goes on depositing at 425 °C in rev-vdW-DF2. Only bare C atoms and chains become graphite, so any other fragments can jam the face, and delay that by over 100 K.", "rev-vdW-DF2": 0.0, "r²SCAN+rVV10": 0.0, "optB88-vdW": 0.0, "RPBE": 0.0}, {"member": "Ru(CO)5", "note": "Any metal from the precursor by itself grows at this compound face's rates, though it would soon cover the face, so such growth may be false. The precursor's carbon has no sink in the model's main runs, so any that stays shuts the face, and limits the growth by assumption. A lack of deposition by the precursor alone, or a window's upper end, is therefore no sign that it's stable. In the other limit, if its carbon can also become graphite with no barrier, which may be too easy, the precursor alone first goes on depositing at 100 °C in rev-vdW-DF2. Only bare C atoms and chains become graphite, so any other fragments can jam the face, and delay that by over 100 K.", "rev-vdW-DF2": 0.0, "r²SCAN+rVV10": 0.0, "optB88-vdW": 0.0, "RPBE": 0.0}, {"member": "Ru(EtCp)2", "note": "Any metal from the precursor by itself grows at this compound face's rates, though it would soon cover the face, so such growth may be false. The precursor's carbon has no sink in the model's main runs, so any that stays shuts the face, and limits the growth by assumption. A lack of deposition by the precursor alone, or a window's upper end, is therefore no sign that it's stable. In the other limit, if its carbon can also become graphite with no barrier, which may be too easy, the precursor alone first goes on depositing at 400 °C in rev-vdW-DF2. Only bare C atoms and chains become graphite, so any other fragments can jam the face, and delay that by over 100 K.", "rev-vdW-DF2": 0.0, "r²SCAN+rVV10": 0.0, "optB88-vdW": 0.0, "RPBE": 0.0}, {"member": "Ru(Me-amd)2(CO)2", "note": "Any metal from the precursor by itself grows at this compound face's rates, though it would soon cover the face, so such growth may be false. The precursor's carbon has no sink in the model's main runs, so any that stays shuts the face, and limits the growth by assumption. A lack of deposition by the precursor alone, or a window's upper end, is therefore no sign that it's stable. In the other limit, if its carbon can also become graphite with no barrier, which may be too easy, the precursor alone first goes on depositing at 425 °C in rev-vdW-DF2. Only bare C atoms and chains become graphite, so any other fragments can jam the face, and delay that by over 100 K. Near or below the simulated amounts of N*, DFT's layers rebuild the face or react, so their saturation is unsure, and a real face may go on reacting.", "rev-vdW-DF2": 0.0, "r²SCAN+rVV10": 0.0, "optB88-vdW": 0.0, "RPBE": 0.0}, {"member": "Ru(acac)2(CO)2", "note": "The precursor's carbon has no sink in the model's main runs, so any that stays shuts the face, and limits the growth by assumption. A lack of deposition by the precursor alone, or a window's upper end, is therefore no sign that it's stable. In the other limit, if its carbon can also become graphite with no barrier, which may be too easy, the precursor alone still stops up to 650 °C in rev-vdW-DF2. Other residues, or fragments that don't reach bare C, can still shut the face, so that is no sign of stability either. Near or below the simulated amounts of O*, DFT's layers rebuild the face or react, so their saturation is unsure, and a real face may go on reacting.", "rev-vdW-DF2": 0.0, "r²SCAN+rVV10": 0.0, "optB88-vdW": 0.0, "RPBE": 0.0}, {"member": "Ru(acac)3", "note": "The precursor's carbon has no sink in the model's main runs, so any that stays shuts the face, and limits the growth by assumption. A lack of deposition by the precursor alone, or a window's upper end, is therefore no sign that it's stable. In the other limit, if its carbon can also become graphite with no barrier, which may be too easy, the precursor alone still stops up to 650 °C in rev-vdW-DF2. Other residues, or fragments that don't reach bare C, can still shut the face, so that is no sign of stability either. Near or below the simulated amounts of O*, DFT's layers rebuild the face or react, so their saturation is unsure, and a real face may go on reacting.", "rev-vdW-DF2": 0.0, "r²SCAN+rVV10": 0.0, "optB88-vdW": 0.0, "RPBE": 0.0}, {"member": "Ru(chd)(CO)3", "note": "Any metal from the precursor by itself grows at this compound face's rates, though it would soon cover the face, so such growth may be false. The precursor's carbon has no sink in the model's main runs, so any that stays shuts the face, and limits the growth by assumption. A lack of deposition by the precursor alone, or a window's upper end, is therefore no sign that it's stable. In the other limit, if its carbon can also become graphite with no barrier, which may be too easy, the precursor alone first goes on depositing at 400 °C in rev-vdW-DF2. Only bare C atoms and chains become graphite, so any other fragments can jam the face, and delay that by over 100 K.", "rev-vdW-DF2": 0.0, "r²SCAN+rVV10": 0.0, "optB88-vdW": 0.0, "RPBE": 0.0}, {"member": "Ru(dmbd)(CO)3", "note": "Any metal from the precursor by itself grows at this compound face's rates, though it would soon cover the face, so such growth may be false. The precursor's carbon has no sink in the model's main runs, so any that stays shuts the face, and limits the growth by assumption. A lack of deposition by the precursor alone, or a window's upper end, is therefore no sign that it's stable. In the other limit, if its carbon can also become graphite with no barrier, which may be too easy, the precursor alone first goes on depositing at 375 °C in rev-vdW-DF2. Only bare C atoms and chains become graphite, so any other fragments can jam the face, and delay that by over 100 K.", "rev-vdW-DF2": 0.0, "r²SCAN+rVV10": 0.0, "optB88-vdW": 0.0, "RPBE": 0.0}, {"member": "Ru(tmm)(CO)3", "note": "The precursor's carbon has no sink in the model's main runs, so any that stays shuts the face, and limits the growth by assumption. A lack of deposition by the precursor alone, or a window's upper end, is therefore no sign that it's stable. Only bare C atoms and chains become graphite, so any other fragments can jam the face, and delay that by over 100 K.", "rev-vdW-DF2": 0.0, "r²SCAN+rVV10": 0.0, "optB88-vdW": 0.0, "RPBE": 0.0}, {"member": "Ru3(CO)12", "note": "At 600 to 625 °C in RPBE the deposit's ratio of Si to Ru is over an eighth off 1, so some or all of it is another silicide or the metal, though it counts as RuSi. Any metal from the precursor by itself grows at this compound face's rates, though it would soon cover the face, so such growth may be false. The precursor's carbon has no sink in the model's main runs, so any that stays shuts the face, and limits the growth by assumption. A lack of deposition by the precursor alone, or a window's upper end, is therefore no sign that it's stable. In the other limit, if its carbon can also become graphite with no barrier, which may be too easy, the precursor alone first goes on depositing at 100 °C in rev-vdW-DF2. Only bare C atoms and chains become graphite, so any other fragments can jam the face, and delay that by over 100 K.", "rev-vdW-DF2": 0.0, "r²SCAN+rVV10": 0.0, "optB88-vdW": 0.0, "RPBE": 0.0}, {"member": "RuCl4", "note": "Any metal from the precursor by itself grows at this compound face's rates, though it would soon cover the face, so such growth may be false. RuCl3 (which is assumed to be as volatile as RuI3) leaves as fast as its vapour pressure in the model allows at 400 to 600 °C in rev-vdW-DF2; 375 to 600 °C in r²SCAN+rVV10; 425 to 650 °C in optB88-vdW. That rate is an upper bound, and the pressure can be several powers of ten off, so any etching, onset or end of growth there is unsure. Each functional takes free RuCl4 at its own lowest spin, with 0 unpaired electrons in rev-vdW-DF2, but 4 in r²SCAN+rVV10. On the face they all began from rev-vdW-DF2's spin, so one that favours another may bind it too weakly, by up to several tenths of an eV. In rev-vdW-DF2 at 250 to 400 °C a dose converts or removes nearly all of the main solid in the one layer within reach, so with a deeper reach it might go on.", "rev-vdW-DF2": 0.0, "r²SCAN+rVV10": 0.0, "optB88-vdW": 0.0, "RPBE": 0.0}, {"member": "RuCp2", "note": "Any metal from the precursor by itself grows at this compound face's rates, though it would soon cover the face, so such growth may be false. The precursor's carbon has no sink in the model's main runs, so any that stays shuts the face, and limits the growth by assumption. A lack of deposition by the precursor alone, or a window's upper end, is therefore no sign that it's stable. In the other limit, if its carbon can also become graphite with no barrier, which may be too easy, the precursor alone first goes on depositing at 350 °C in rev-vdW-DF2. Only bare C atoms and chains become graphite, so any other fragments can jam the face, and delay that by over 100 K.", "rev-vdW-DF2": 0.0, "r²SCAN+rVV10": 0.0, "optB88-vdW": 0.0, "RPBE": 0.0}, {"member": "RuF5", "note": "RuF4 (which is assumed to be as volatile as RhF4) leaves as fast as its vapour pressure in the model allows at 100 °C in rev-vdW-DF2; 175 to 200 °C in r²SCAN+rVV10; 150 to 225 °C in optB88-vdW. That rate is an upper bound, and the pressure can be several powers of ten off, so any etching, onset or end of growth there is unsure. In rev-vdW-DF2 at 225 to 400 °C a dose converts or removes nearly all of the main solid in the one layer within reach, so with a deeper reach it might go on. Near or below the simulated amounts of F*, DFT's layers rebuild the face or react, so their saturation is unsure, and a real face may go on reacting.", "rev-vdW-DF2": 0.0, "r²SCAN+rVV10": 0.0, "optB88-vdW": 0.0, "RPBE": 0.0}, {"member": "RuH2(PF3)4", "note": "Any metal from the precursor by itself grows at this compound face's rates, though it would soon cover the face, so such growth may be false. Growth counts as self-limited at 300 and 475 to 525 °C in rev-vdW-DF2; 275 °C in optB88-vdW, though it's unlimited at a lower temperature. Only thresholds tell the two apart, so it may still rise in step with the dose. ", "rev-vdW-DF2": 0.0, "r²SCAN+rVV10": 0.0, "optB88-vdW": 0.0, "RPBE": 0.0}, {"member": "[RuCl2(CO)3]2", "note": "Any metal from the precursor by itself grows at this compound face's rates, though it would soon cover the face, so such growth may be false. The precursor's carbon has no sink in the model's main runs, so any that stays shuts the face, and limits the growth by assumption. A lack of deposition by the precursor alone, or a window's upper end, is therefore no sign that it's stable. In the other limit, if its carbon can also become graphite with no barrier, which may be too easy, the precursor alone first goes on depositing at 300 °C in rev-vdW-DF2. Only bare C atoms and chains become graphite, so any other fragments can jam the face, and delay that by over 100 K. RuCl3 (which is assumed to be as volatile as RuI3) leaves as fast as its vapour pressure in the model allows at 400 to 525 °C in rev-vdW-DF2; 350 to 550 °C in r²SCAN+rVV10; 425 to 550 °C in optB88-vdW. That rate is an upper bound, and the pressure can be several powers of ten off, so any etching, onset or end of growth there is unsure. At 100 °C in r²SCAN+rVV10 the cycles don't settle, but swing, and their mean is given. Such swings need the model's uniform layer, and may not be real. In rev-vdW-DF2 at 225 to 400 °C a dose converts or removes nearly all of the main solid in the one layer within reach, so with a deeper reach it might go on.", "rev-vdW-DF2": 0.0, "r²SCAN+rVV10": 0.0, "optB88-vdW": 0.0, "RPBE": 0.0}], "agreement": {"margin": 25.0, "all methods but RPBE": {"on_each_member's_sign": {"agree": 0, "disagree": 0, "too_close_to_tell": 15}, "on_each_pair's_order": {"agree": 0, "disagree": 0, "too_close_to_tell": 105}}, "all methods": {"on_each_member's_sign": {"agree": 0, "disagree": 0, "too_close_to_tell": 15}, "on_each_pair's_order": {"agree": 0, "disagree": 0, "too_close_to_tell": 105}}, "r²SCAN+rVV10 against rev-vdW-DF2": {"on_each_member's_sign": {"agree": 0, "disagree": 0, "too_close_to_tell": 15}, "on_each_pair's_order": {"agree": 0, "disagree": 0, "too_close_to_tell": 105}, "mean_difference": 0.0, "mean_absolute_difference_as_percent_of_the_mean_size": null, "mean_absolute_difference_in_changes_between_members_as_percent_of_their_mean_size": null}, "optB88-vdW against rev-vdW-DF2": {"on_each_member's_sign": {"agree": 0, "disagree": 0, "too_close_to_tell": 15}, "on_each_pair's_order": {"agree": 0, "disagree": 0, "too_close_to_tell": 105}, "mean_difference": 0.0, "mean_absolute_difference_as_percent_of_the_mean_size": null, "mean_absolute_difference_in_changes_between_members_as_percent_of_their_mean_size": null}, "RPBE against rev-vdW-DF2": {"on_each_member's_sign": {"agree": 0, "disagree": 0, "too_close_to_tell": 15}, "on_each_pair's_order": {"agree": 0, "disagree": 0, "too_close_to_tell": 105}, "mean_difference": 0.0, "mean_absolute_difference_as_percent_of_the_mean_size": null, "mean_absolute_difference_in_changes_between_members_as_percent_of_their_mean_size": null}}}]}